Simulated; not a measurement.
{"series": "Adsorption of ethyl compounds, EtX, on hydroxylated wurtzite ZnO(10-10), with 3.0 terminal OH, 3.0 bridging OH and 3.0 H₂O per nm²", "what_changes": "the head group X", "about": "These values are gathered from the members' own records, and the series may have further members that aren't given here. A pair of members is compared in the methods that have both. The methods disagree on it if two put it in opposite orders, each by more than any stated margin, and it's otherwise too close to tell if one is within that margin. Signs are counted likewise. A percentage is null where the mean size is within the margin. Agreement between methods doesn't show that they're right.", "quantities": [{"quantity": "adsorption energy, in eV", "methods_and_checks": ["Plane-wave PAW DFT, with one adsorbate in a periodic slab's cell. A learned potential proposed the poses, r²SCAN+rVV10 relaxed the best, and the other functionals took its lowest structure, which they relaxed again on metals and left as it was elsewhere, so another form may be lower in them. Each value is for the lowest structure found in which the adsorbate stays whole, counted from the clean slab and the free adsorbate, and is negative for binding. A member that reacted in every start, or in effect in its lowest structure, is missing. Reactions weren't searched for and no barrier was calculated, so a member with no remark on a lower product may be only metastable too. Members can also differ in their cell, as each one's coverage shows, and unlike surfaces in their slab's thickness and in how fully they're ended."], "members": [{"member": "C2H6", "note": "0.7 per nm²; no bond to the surface; its class is unchecked against measurements", "r²SCAN+rVV10": -0.3, "rev-vdW-DF2": -0.21, "RPBE-D3": -0.29, "HSE06-D3": -0.26, "ωB97M-V": -0.3}, {"member": "EtOH", "note": "0.7 per nm²; hydrogen-bonded; its class is unchecked against measurements", "r²SCAN+rVV10": -0.82, "rev-vdW-DF2": -0.71, "RPBE-D3": -0.68, "HSE06-D3": -0.77, "ωB97M-V": -0.74}, {"member": "EtSH", "note": "0.7 per nm²; hydrogen-bonded; the search also met a lower product of a reaction, at -0.94 eV in r²SCAN+rVV10; its class is unchecked against measurements", "r²SCAN+rVV10": -0.54, "rev-vdW-DF2": -0.42, "RPBE-D3": -0.53, "HSE06-D3": -0.51, "ωB97M-V": -0.5}], "agreement": {"margin": 0.05, "all methods": {"on_each_member's_sign": {"agree": 3, "disagree": 0}, "on_each_pair's_order": {"agree": 3, "disagree": 0}}, "rev-vdW-DF2 against r²SCAN+rVV10": {"on_each_member's_sign": {"agree": 3, "disagree": 0}, "on_each_pair's_order": {"agree": 3, "disagree": 0}, "mean_difference": 0.107, "mean_absolute_difference_as_percent_of_the_mean_size": 19.3, "mean_absolute_difference_in_changes_between_members_as_percent_of_their_mean_size": 5.8}, "RPBE-D3 against r²SCAN+rVV10": {"on_each_member's_sign": {"agree": 3, "disagree": 0}, "on_each_pair's_order": {"agree": 3, "disagree": 0}, "mean_difference": 0.0533, "mean_absolute_difference_as_percent_of_the_mean_size": 9.6, "mean_absolute_difference_in_changes_between_members_as_percent_of_their_mean_size": 25.0}, "HSE06-D3 against r²SCAN+rVV10": {"on_each_member's_sign": {"agree": 3, "disagree": 0}, "on_each_pair's_order": {"agree": 3, "disagree": 0}, "mean_difference": 0.04, "mean_absolute_difference_as_percent_of_the_mean_size": 7.2, "mean_absolute_difference_in_changes_between_members_as_percent_of_their_mean_size": 3.8}, "ωB97M-V against r²SCAN+rVV10": {"on_each_member's_sign": {"agree": 3, "disagree": 0}, "on_each_pair's_order": {"agree": 3, "disagree": 0}, "mean_difference": 0.04, "mean_absolute_difference_as_percent_of_the_mean_size": 7.2, "mean_absolute_difference_in_changes_between_members_as_percent_of_their_mean_size": 15.4}}}]}